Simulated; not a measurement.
{"series": "The 180° wall on (10-10), the zigzag inversion boundary IDB*, in GaN with about 17% of its Ga replaced, in arrangement 1", "what_changes": "the guests", "about": "These values are gathered from the members' own records, and the series may have further members that aren't given here. A pair of members is compared in the methods that have both. The methods disagree on it if two put it in opposite orders, each by more than any stated margin, and it's otherwise too close to tell if one is within that margin. Signs are counted likewise. A percentage is null where the mean size is within the margin. Agreement between methods doesn't show that they're right.", "quantities": [{"quantity": "the wall's energy, in mJ/m²", "methods_and_checks": ["Plane-wave PAW DFT at 0 K in our DFT code. The structures are r²SCAN+rVV10's, and the other methods are single points on those, scaled to their own lattices. No directly measured wall energy was found to check these against."], "members": [{"member": "B", "r²SCAN+rVV10": 357.0, "r²SCAN": 335.0, "PBEsol": 338.0, "LDA": 373.0, "HSE06": 323.0}, {"member": "In", "r²SCAN+rVV10": 311.0, "r²SCAN": 292.0, "PBEsol": 289.0, "LDA": 316.0, "HSE06": 282.0}, {"member": "La", "note": "r²SCAN+rVV10 in VASP gives no values. Its electrons didn't converge.", "r²SCAN+rVV10": 224.0, "r²SCAN": 209.0, "PBEsol": 198.0, "LDA": 218.0, "HSE06": 197.0}, {"member": "Y", "r²SCAN+rVV10": 245.0, "r²SCAN": 230.0, "PBEsol": 225.0, "LDA": 245.0, "HSE06": 219.0}], "agreement": {"margin": 10.0, "all methods": {"on_each_member's_sign": {"agree": 4, "disagree": 0}, "on_each_pair's_order": {"agree": 6, "disagree": 0}}, "r²SCAN against r²SCAN+rVV10": {"on_each_member's_sign": {"agree": 4, "disagree": 0}, "on_each_pair's_order": {"agree": 6, "disagree": 0}, "mean_difference": -17.8, "mean_absolute_difference_as_percent_of_the_mean_size": 6.2, "mean_absolute_difference_in_changes_between_members_as_percent_of_their_mean_size": 5.4}, "PBEsol against r²SCAN+rVV10": {"on_each_member's_sign": {"agree": 4, "disagree": 0}, "on_each_pair's_order": {"agree": 6, "disagree": 0}, "mean_difference": -21.8, "mean_absolute_difference_as_percent_of_the_mean_size": 7.7, "mean_absolute_difference_in_changes_between_members_as_percent_of_their_mean_size": 4.9}, "LDA against r²SCAN+rVV10": {"on_each_member's_sign": {"agree": 4, "disagree": 0}, "on_each_pair's_order": {"agree": 6, "disagree": 0}, "mean_difference": 3.75, "mean_absolute_difference_as_percent_of_the_mean_size": 2.4, "mean_absolute_difference_in_changes_between_members_as_percent_of_their_mean_size": 15.3}, "HSE06 against r²SCAN+rVV10": {"on_each_member's_sign": {"agree": 4, "disagree": 0}, "on_each_pair's_order": {"agree": 6, "disagree": 0}, "mean_difference": -29.0, "mean_absolute_difference_as_percent_of_the_mean_size": 10.2, "mean_absolute_difference_in_changes_between_members_as_percent_of_their_mean_size": 5.6}}}, {"quantity": "the mean barrier to one step of the wall, in mJ/m²", "methods_and_checks": ["Plane-wave PAW DFT at 0 K in our DFT code. The structures are r²SCAN+rVV10's, and the other methods are single points on those, scaled to their own lattices. These barriers are for a periodic cell, and none has been checked against a measurement. In AlN eight defects' effects on one changed by 100% of their mean size, on average, in a cell of twice the area. The wall was held flat, so that all the rows of atoms in one plane reverse together. A wall that moves row by row meets lower barriers."], "members": [{"member": "B", "r²SCAN+rVV10": 556.0, "r²SCAN": 542.0, "PBEsol": 560.0, "LDA": 607.0, "HSE06": 548.0}, {"member": "In", "r²SCAN+rVV10": 555.0, "r²SCAN": 549.0, "PBEsol": 529.0, "LDA": 564.0, "HSE06": 552.0}, {"member": "La", "note": "r²SCAN+rVV10 in VASP gives no values. Its electrons didn't converge.", "r²SCAN+rVV10": 487.0, "r²SCAN": 481.0, "PBEsol": 452.0, "LDA": 483.0, "HSE06": 483.0}, {"member": "Y", "r²SCAN+rVV10": 467.0, "r²SCAN": 463.0, "PBEsol": 436.0, "LDA": 465.0, "HSE06": 464.0}], "agreement": {"margin": 10.0, "all methods": {"on_each_member's_sign": {"agree": 4, "disagree": 0}, "on_each_pair's_order": {"agree": 5, "disagree": 0, "too_close_to_tell": 1}}, "r²SCAN against r²SCAN+rVV10": {"on_each_member's_sign": {"agree": 4, "disagree": 0}, "on_each_pair's_order": {"agree": 5, "disagree": 0, "too_close_to_tell": 1}, "mean_difference": -7.5, "mean_absolute_difference_as_percent_of_the_mean_size": 1.5, "mean_absolute_difference_in_changes_between_members_as_percent_of_their_mean_size": 9.0}, "PBEsol against r²SCAN+rVV10": {"on_each_member's_sign": {"agree": 4, "disagree": 0}, "on_each_pair's_order": {"agree": 5, "disagree": 0, "too_close_to_tell": 1}, "mean_difference": -22.0, "mean_absolute_difference_as_percent_of_the_mean_size": 4.6, "mean_absolute_difference_in_changes_between_members_as_percent_of_their_mean_size": 36.4}, "LDA against r²SCAN+rVV10": {"on_each_member's_sign": {"agree": 4, "disagree": 0}, "on_each_pair's_order": {"agree": 5, "disagree": 0, "too_close_to_tell": 1}, "mean_difference": 13.5, "mean_absolute_difference_as_percent_of_the_mean_size": 3.2, "mean_absolute_difference_in_changes_between_members_as_percent_of_their_mean_size": 52.5}, "HSE06 against r²SCAN+rVV10": {"on_each_member's_sign": {"agree": 4, "disagree": 0}, "on_each_pair's_order": {"agree": 5, "disagree": 0, "too_close_to_tell": 1}, "mean_difference": -4.5, "mean_absolute_difference_as_percent_of_the_mean_size": 0.9, "mean_absolute_difference_in_changes_between_members_as_percent_of_their_mean_size": 4.8}}}]}